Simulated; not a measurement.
{"material": "Pnma BaSi₂O₅(100) on P-42₁m BaS₃(101)", "family": "junctions of semiconductors and insulators", "design": {"substrate": "BaS3", "film": "BaSi2O5", "fit": 1}, "method": "One abrupt interface between two stoichiometric slabs in vacuum, at 0 K, with the film strained to the substrate. Indices are on the axes of each space group's standard setting. Each crystal was relaxed beforehand in r²SCAN+rVV10 in VASP. The learned potential PET-MAD ranked its faces and endings, and with D3 chose the arrangement, and but for magnetic metals and some other magnets set the film's thinning and inner displacements and each slab's far face, which DFT holds as they are. r²SCAN+rVV10 in our DFT code (PAW, 480 eV, dipole correction) relaxed up to 6 Å on each side of the interface, and the same atoms of each slab alone, for up to three pairs of endings. The values are those of the pair with the highest work of separation less the cost of its two cuts, which is the potential's less what the bare slabs gain in DFT. Band edges are those of the unstrained bulk crystals in HSE06, plus any spin–orbit shift from r²SCAN in VASP, lined up by the atoms' potentials in each slab's middle, and followed to the interface along any field there.", "check_against_measurements": {"summary": "The valence offsets were compared with published measurements on 103 pairs, whatever face was measured, and the conduction offsets on 40, many of them derived from measured gaps. They were 0.91 and 0.93 eV off (root mean square). Half of the valence offsets were within 0.38 eV, but 19 missed by over 1 eV, and the worst by 3.9 eV. Sorted afterwards, those with a face that is said to be made neutral by a partly filled plane, or with a warning of a field, did no better than predicting no change, and those with a gap of over 6 eV were about 1.2 eV off. The work and the dipole are unchecked. About a fifth of the library was added after this comparison: most of its magnets, ordered alloys and semimetals, every crystal of over 24 atoms, and those with Pr, Nd or a noble gas.", "properties": {"valence offset": {"bar": "missed, with a mean error in a change of 0.92 eV, against a bar of 0.35 and 1.76 for predicting no change", "least_change_taken_as_resolved": "0.95 eV"}, "conduction offset": {"bar": "missed, with a mean error in a change of 0.70 eV, against a bar of 0.35 and 1.42 for predicting no change", "least_change_taken_as_resolved": "0.95 eV"}}}, "warnings": ["Only those faces of BaSi₂O₅ that have small cells were tried, so it may have one of lower energy.", "Nothing tests how far the two crystals would react in time, or whether this interface could be grown. Other faces, endings or oxygen contents can give very different values."], "substrate": {"formula": "BaS3", "space_group": "P-42_1m", "lattice_lengths_A": [6.869, 6.869, 4.164], "face": "(101)", "cells_in_the_ending": 1, "outer_planes_before_relaxing": "S, Ba at 0.6 Å, S₂ at 1.3 Å, S₂ at 1.6 Å", "on_the_relaxed_bare_face": "each element's outermost atom lies at a depth of 0.0 Å for S and 0.8 Å for Ba", "hse06_gap_eV": 2.45, "r2scan_rvv10_gap_without_spin_orbit_coupling_eV": 1.77, "spin_orbit_coupling_included": true, "bare_ionisation_energy_eV": 5.06, "bare_electron_affinity_eV": 2.61}, "film": {"formula": "BaSi2O5", "space_group": "Pnma", "lattice_lengths_A": [13.518, 7.658, 4.581], "face": "(100)", "cells_in_the_ending": 1, "outer_planes_before_relaxing": "Ba, O₂ at 0.6 Å, Si₂O at 1.8 Å, O₂ at 2.4 Å", "on_the_relaxed_bare_face": "each element's outermost atom lies at a depth of 0.0 Å for Ba, 0.3 Å for O and 1.5 Å for Si", "note": "The lattice lengths are the unstrained crystal's, and the bare levels the strained film's.", "hse06_gap_eV": 6.68, "r2scan_rvv10_gap_without_spin_orbit_coupling_eV": 5.45, "spin_orbit_coupling_included": true, "bare_ionisation_energy_eV": 6.42, "bare_electron_affinity_eV": -0.26}, "fit": "3 cells of BaSi₂O₅(100) on 2 of BaS₃(101), with [010] along [10-1], in 110.3 Å² and 240 atoms; the film is strained by +4.9% and +0.0% in the plane and −1.4% along its normal", "values": {"valence_offset_eV": -2.14, "conduction_offset_eV": 2.09, "work_of_separation_J_per_m2": 0.58, "shortest_distance_across_A": 2.62, "interface_dipole_eV": -0.79, "alignment": "straddling (type I), with the lower conduction edge in BaS₃ and the higher valence edge in BaS₃"}, "standard_errors": {}, "definitions": {"valence_offset_eV": "The film's valence edge less the substrate's.", "conduction_offset_eV": "The film's conduction edge less the substrate's.", "work_of_separation_J_per_m2": "The energy to part the interface into two relaxed slabs, with the film still strained.", "shortest_distance_across_A": "The shortest distance between an atom of the substrate and one of the film.", "interface_dipole_eV": "How far joining raises the film's levels against the substrate's, from where a common vacuum level puts them."}, "search": ["the learned potential PET-MAD, with D3's dispersion, relaxed 32 placings, and has a work of separation of 0.60 J/m² for this one", "BaS₃ ends, before relaxing and in one cell of its face, in S, Ba at 0.6 Å, S₂ at 1.3 Å, S₂ at 1.6 Å", "BaSi₂O₅ ends, before relaxing and in one cell of its face, in Ba, O₂ at 0.6 Å, Si₂O at 1.8 Å, O₂ at 2.4 Å"], "other_endings": [], "bonding": "shortest distance across 2.62 Å (O–Ba, the film's atom first); contacts within 1.17 times their covalent radii and 0.7 Å of both atoms' shortest: O–Ba 1.8 per nm² at 2.62–2.70 Å, Ba–S 5.4 per nm² at 3.06–3.69 Å", "structure": {"cell_A": [[0.0, 8.032, 0.0], [-13.738, 0.0, 0.0], [0.0, 0.0, 56.0]], "symbols": "S Ba S S S S Ba S S Ba S S S S Ba S S Ba S S S S Ba S S Ba S S S S Ba S S Ba S S S S Ba S S Ba S S S S Ba S S Ba S S S S Ba S S Ba S S S S Ba S S Ba S S S S Ba S S Ba S S S S Ba S S Ba S S S S Ba S S Ba S S S S Ba S Ba O O O Si Si O O O O Si Si O O O Ba Ba O O O Si Si O O O O Si Si O O O Ba Ba O O O Si Si O O O O Si Si O O O Ba Ba O O O Si Si O O O O Si Si O O O Ba Ba O O O Si Si O O O O Si Si O O O Ba Ba O O O Si Si O O O O Si Si O O O Ba Ba O O O Si Si O O O O Si Si O O O Ba Ba O O O Si Si O O O O Si Si O O O Ba Ba O O O Si Si O O O O Si Si O O O Ba", "substrate_atoms": 96, "positions_from_the_learned_potential_A": [[-2.24, 2.55, 7.61], [-3.43, 7.82, 8.44], [-4.58, 4.75, 8.87], [-6.81, 7.42, 8.91], [-3.37, 3.09, 9.25], [-1.21, 5.82, 9.18], [-6.93, 2.9, 9.93], [-5.68, 7.95, 10.57], [-2.2, 0.55, 11.26], [-3.45, 5.65, 11.78], [-4.68, 2.69, 12.49], [-6.88, 5.26, 12.52], [-3.46, 1.05, 12.83], [-1.23, 3.61, 12.84], [-6.87, 0.6, 13.56], [-5.64, 5.72, 14.12], [-2.2, 6.45, 14.79], [-3.43, 3.54, 15.34], [-4.67, 0.53, 16.06], [-6.87, 3.09, 16.08], [-3.43, 6.92, 16.38], [-1.23, 1.46, 16.4], [-6.87, 6.48, 17.12], [-5.64, 3.56, 17.68], [-2.2, 4.29, 18.35], [-3.43, 1.38, 18.9], [-4.67, 6.4, 19.62], [-6.87, 0.93, 19.64], [-3.43, 4.76, 19.95], [-1.23, 7.33, 19.96], [-6.87, 4.32, 20.68], [-5.64, 1.4, 21.24], [-2.2, 2.14, 21.91], [-3.43, 7.25, 22.46], [-4.69, 4.24, 23.17], [-6.89, 6.82, 23.19], [-3.46, 2.59, 23.49], [-1.26, 5.18, 23.45], [-6.88, 2.18, 24.36], [-5.66, 7.31, 24.78], [-2.22, 7.96, 25.59], [-3.4, 4.99, 25.98], [-4.72, 1.96, 26.97], [-6.89, 4.91, 26.63], [-3.25, 0.52, 27.29], [-1.22, 2.97, 26.91], [-7.15, 0.09, 28.08], [-5.54, 5.54, 28.08], [-9.11, 2.55, 7.61], [-10.3, 7.82, 8.44], [-11.45, 4.75, 8.87], [-13.68, 7.42, 8.91], [-10.24, 3.09, 9.25], [-8.08, 5.82, 9.18], [-0.06, 2.9, 9.93], [-12.55, 7.95, 10.57], [-9.07, 0.55, 11.26], [-10.32, 5.65, 11.78], [-11.55, 2.69, 12.49], [-0.01, 5.26, 12.52], [-10.33, 1.05, 12.83], [-8.1, 3.61, 12.84], [0.0, 0.6, 13.56], [-12.51, 5.72, 14.12], [-9.07, 6.45, 14.79], [-10.3, 3.54, 15.34], [-11.53, 0.53, 16.06], [0.0, 3.09, 16.08], [-10.3, 6.92, 16.38], [-8.1, 1.46, 16.4], [0.0, 6.48, 17.12], [-12.51, 3.56, 17.68], [-9.07, 4.29, 18.35], [-10.3, 1.38, 18.9], [-11.53, 6.4, 19.62], [0.0, 0.93, 19.64], [-10.3, 4.76, 19.95], [-8.1, 7.33, 19.96], [0.0, 4.32, 20.68], [-12.51, 1.4, 21.24], [-9.07, 2.14, 21.91], [-10.3, 7.25, 22.46], [-11.56, 4.23, 23.15], [-13.72, 6.8, 23.2], [-10.33, 2.6, 23.49], [-8.13, 5.16, 23.5], [-13.73, 2.08, 24.22], [-12.5, 7.25, 24.83], [-9.09, 7.97, 25.55], [-10.38, 5.02, 25.95], [-11.48, 2.11, 26.87], [-0.04, 4.65, 26.41], [-10.3, 0.44, 27.15], [-8.03, 3.25, 27.23], [-13.59, 0.07, 28.04], [-12.74, 5.09, 28.17], [-8.03, 7.19, 48.39], [-10.07, 0.76, 48.12], [-10.07, 5.58, 48.12], [-10.93, 3.17, 47.13], [-10.6, 4.75, 46.89], [-10.6, 1.59, 46.89], [-7.42, 0.85, 46.4], [-7.41, 5.5, 46.4], [-9.71, 1.55, 45.5], [-9.7, 4.79, 45.51], [-8.34, 5.57, 45.05], [-8.34, 0.77, 45.05], [-8.67, 7.19, 44.85], [-7.77, 1.42, 43.73], [-7.77, 4.93, 43.73], [-10.27, 3.17, 43.22], [-7.62, 7.19, 42.02], [-10.11, 0.91, 41.51], [-10.11, 5.44, 41.51], [-9.18, 3.17, 40.44], [-9.55, 4.77, 40.19], [-9.56, 1.58, 40.19], [-8.21, 0.76, 39.73], [-8.21, 5.58, 39.73], [-10.5, 1.57, 38.85], [-10.5, 4.78, 38.85], [-7.26, 5.6, 38.39], [-7.27, 0.75, 38.39], [-6.89, 7.19, 38.14], [-7.82, 1.42, 37.07], [-7.82, 4.92, 37.07], [-9.91, 3.17, 36.56], [-7.98, 7.19, 35.36], [-10.02, 0.88, 34.7], [-10.0, 5.35, 34.88], [-10.96, 3.15, 33.67], [-10.61, 4.77, 33.55], [-10.56, 1.57, 33.39], [-7.34, 0.76, 32.99], [-7.42, 5.57, 33.07], [-9.59, 1.56, 32.04], [-9.73, 4.88, 32.18], [-8.33, 5.57, 31.7], [-8.24, 0.69, 31.63], [-8.62, 7.16, 31.39], [-7.64, 1.33, 30.3], [-7.84, 4.72, 30.47], [-10.26, 3.24, 29.98], [-3.45, 7.19, 48.39], [-5.5, 0.76, 48.12], [-5.49, 5.58, 48.12], [-6.35, 3.17, 47.13], [-6.02, 4.75, 46.89], [-6.02, 1.59, 46.89], [-2.84, 0.85, 46.4], [-2.84, 5.5, 46.4], [-5.13, 1.55, 45.5], [-5.12, 4.79, 45.51], [-3.76, 5.57, 45.05], [-3.76, 0.77, 45.05], [-4.09, 7.19, 44.85], [-3.19, 1.42, 43.73], [-3.19, 4.93, 43.73], [-5.69, 3.17, 43.22], [-3.04, 7.19, 42.02], [-5.53, 0.91, 41.51], [-5.53, 5.44, 41.51], [-4.6, 3.17, 40.44], [-4.98, 4.77, 40.19], [-4.98, 1.58, 40.19], [-3.63, 0.76, 39.73], [-3.63, 5.58, 39.73], [-5.92, 1.57, 38.85], [-5.92, 4.78, 38.85], [-2.68, 5.6, 38.39], [-2.69, 0.75, 38.39], [-2.31, 7.19, 38.14], [-3.24, 1.42, 37.07], [-3.24, 4.92, 37.07], [-5.33, 3.17, 36.56], [-3.4, 7.19, 35.36], [-5.47, 0.93, 34.83], [-5.48, 5.43, 34.84], [-6.39, 3.18, 33.72], [-6.05, 4.79, 33.52], [-6.01, 1.58, 33.5], [-2.76, 0.75, 33.07], [-2.83, 5.58, 33.07], [-5.04, 1.55, 32.18], [-5.13, 4.89, 32.17], [-3.74, 5.65, 31.7], [-3.68, 0.76, 31.7], [-4.08, 7.23, 31.46], [-3.12, 1.55, 30.46], [-3.21, 4.86, 30.44], [-5.61, 3.22, 30.1], [-12.61, 7.19, 48.39], [-0.92, 0.76, 48.12], [-0.91, 5.58, 48.12], [-1.77, 3.17, 47.13], [-1.44, 4.75, 46.89], [-1.44, 1.59, 46.89], [-12.0, 0.85, 46.4], [-11.99, 5.5, 46.4], [-0.55, 1.55, 45.5], [-0.54, 4.79, 45.51], [-12.92, 5.57, 45.05], [-12.92, 0.77, 45.05], [-13.25, 7.19, 44.85], [-12.35, 1.42, 43.73], [-12.35, 4.93, 43.73], [-1.12, 3.17, 43.22], [-12.2, 7.19, 42.02], [-0.95, 0.91, 41.51], [-0.95, 5.44, 41.51], [-0.02, 3.17, 40.44], [-0.4, 4.77, 40.19], [-0.4, 1.58, 40.19], [-12.79, 0.76, 39.73], [-12.79, 5.58, 39.73], [-1.34, 1.57, 38.85], [-1.34, 4.78, 38.85], [-11.84, 5.6, 38.39], [-11.85, 0.75, 38.39], [-11.47, 7.19, 38.14], [-12.4, 1.42, 37.07], [-12.4, 4.92, 37.07], [-0.75, 3.17, 36.56], [-12.56, 7.19, 35.36], [-0.8, 0.95, 34.81], [-0.93, 5.43, 34.87], [-1.82, 3.17, 33.74], [-1.49, 4.78, 33.55], [-1.42, 1.58, 33.5], [-11.89, 0.78, 32.84], [-11.99, 5.61, 33.21], [-0.49, 1.54, 32.14], [-0.52, 4.84, 32.24], [-12.86, 5.59, 31.82], [-12.93, 0.69, 31.59], [-13.28, 7.13, 31.44], [-12.57, 1.31, 30.17], [-12.2, 4.73, 30.69], [-1.19, 3.32, 30.12]], "relaxed_positions_A": [[-2.24, 2.55, 7.61], [-3.43, 7.82, 8.44], [-4.58, 4.75, 8.87], [-6.81, 7.42, 8.91], [-3.37, 3.09, 9.25], [-1.21, 5.82, 9.18], [-6.93, 2.9, 9.93], [-5.68, 7.95, 10.57], [-2.2, 0.55, 11.26], [-3.45, 5.65, 11.78], [-4.68, 2.69, 12.49], [-6.88, 5.26, 12.52], [-3.46, 1.05, 12.83], [-1.23, 3.61, 12.84], [-6.87, 0.6, 13.56], [-5.64, 5.72, 14.12], [-2.2, 6.45, 14.79], [-3.43, 3.54, 15.34], [-4.67, 0.53, 16.06], [-6.87, 3.09, 16.08], [-3.43, 6.92, 16.38], [-1.23, 1.46, 16.4], [-6.87, 6.48, 17.12], [-5.64, 3.56, 17.68], [-2.2, 4.29, 18.35], [-3.43, 1.38, 18.9], [-4.67, 6.4, 19.62], [-6.87, 0.93, 19.64], [-3.43, 4.76, 19.95], [-1.23, 7.33, 19.96], [-6.87, 4.32, 20.68], [-5.64, 1.4, 21.24], [-2.2, 2.14, 21.91], [-3.43, 7.25, 22.46], [-4.69, 4.24, 23.17], [-6.89, 6.84, 23.2], [-3.46, 2.6, 23.5], [-1.25, 5.18, 23.45], [-6.87, 2.18, 24.33], [-5.66, 7.32, 24.8], [-2.21, 7.99, 25.57], [-3.41, 5.02, 25.95], [-4.7, 2.0, 26.98], [-6.85, 4.93, 26.66], [-3.25, 0.52, 27.28], [-1.22, 3.03, 26.91], [-7.11, 0.09, 28.01], [-5.5, 5.56, 28.1], [-9.11, 2.55, 7.61], [-10.3, 7.82, 8.44], [-11.45, 4.75, 8.87], [-13.68, 7.42, 8.91], [-10.24, 3.09, 9.25], [-8.08, 5.82, 9.18], [-0.06, 2.9, 9.93], [-12.55, 7.95, 10.57], [-9.07, 0.55, 11.26], [-10.32, 5.65, 11.78], [-11.55, 2.69, 12.49], [-0.01, 5.26, 12.52], [-10.33, 1.05, 12.83], [-8.1, 3.61, 12.84], [0.0, 0.6, 13.56], [-12.51, 5.72, 14.12], [-9.07, 6.45, 14.79], [-10.3, 3.54, 15.34], [-11.53, 0.53, 16.06], [0.0, 3.09, 16.08], [-10.3, 6.92, 16.38], [-8.1, 1.46, 16.4], [0.0, 6.48, 17.12], [-12.51, 3.56, 17.68], [-9.07, 4.29, 18.35], [-10.3, 1.38, 18.9], [-11.53, 6.4, 19.62], [0.0, 0.93, 19.64], [-10.3, 4.76, 19.95], [-8.1, 7.33, 19.96], [0.0, 4.32, 20.68], [-12.51, 1.4, 21.24], [-9.07, 2.14, 21.91], [-10.3, 7.25, 22.46], [-11.55, 4.24, 23.16], [-13.73, 6.81, 23.2], [-10.32, 2.6, 23.5], [-8.12, 5.18, 23.51], [-13.72, 2.1, 24.22], [-12.5, 7.26, 24.83], [-9.1, 7.99, 25.55], [-10.37, 5.03, 25.94], [-11.48, 2.13, 26.87], [-0.04, 4.69, 26.4], [-10.3, 0.47, 27.17], [-8.01, 3.27, 27.25], [-13.58, 0.09, 27.98], [-12.74, 5.12, 28.16], [-8.02, 7.18, 48.36], [-10.07, 0.75, 48.09], [-10.07, 5.58, 48.09], [-10.93, 3.16, 47.1], [-10.6, 4.74, 46.86], [-10.6, 1.58, 46.86], [-7.41, 0.84, 46.37], [-7.41, 5.49, 46.37], [-9.7, 1.54, 45.48], [-9.7, 4.78, 45.48], [-8.34, 5.57, 45.02], [-8.34, 0.76, 45.02], [-8.67, 7.18, 44.82], [-7.77, 1.41, 43.71], [-7.77, 4.92, 43.7], [-10.27, 3.16, 43.19], [-7.61, 7.18, 41.99], [-10.11, 0.9, 41.48], [-10.11, 5.43, 41.48], [-9.18, 3.16, 40.41], [-9.55, 4.76, 40.16], [-9.55, 1.57, 40.16], [-8.21, 0.75, 39.7], [-8.2, 5.57, 39.7], [-10.5, 1.56, 38.82], [-10.49, 4.77, 38.82], [-7.26, 5.59, 38.36], [-7.26, 0.74, 38.36], [-6.89, 7.18, 38.11], [-7.82, 1.41, 37.04], [-7.82, 4.92, 37.04], [-9.9, 3.16, 36.53], [-7.98, 7.18, 35.33], [-10.01, 0.87, 34.69], [-10.0, 5.34, 34.86], [-10.97, 3.14, 33.68], [-10.61, 4.75, 33.54], [-10.56, 1.56, 33.38], [-7.34, 0.75, 32.97], [-7.42, 5.56, 33.06], [-9.59, 1.56, 32.03], [-9.73, 4.84, 32.17], [-8.34, 5.56, 31.69], [-8.25, 0.68, 31.61], [-8.67, 7.14, 31.41], [-7.63, 1.3, 30.28], [-7.84, 4.72, 30.46], [-10.28, 3.21, 29.93], [-3.44, 7.18, 48.36], [-5.49, 0.75, 48.09], [-5.49, 5.58, 48.09], [-6.35, 3.16, 47.1], [-6.02, 4.74, 46.86], [-6.02, 1.58, 46.86], [-2.83, 0.84, 46.37], [-2.83, 5.49, 46.37], [-5.12, 1.54, 45.48], [-5.12, 4.78, 45.48], [-3.76, 5.57, 45.02], [-3.76, 0.76, 45.02], [-4.09, 7.18, 44.82], [-3.19, 1.41, 43.71], [-3.19, 4.92, 43.7], [-5.69, 3.16, 43.19], [-3.03, 7.18, 41.99], [-5.53, 0.9, 41.48], [-5.53, 5.43, 41.48], [-4.6, 3.16, 40.41], [-4.97, 4.76, 40.16], [-4.97, 1.57, 40.16], [-3.63, 0.75, 39.7], [-3.62, 5.57, 39.7], [-5.92, 1.56, 38.82], [-5.91, 4.77, 38.82], [-2.68, 5.59, 38.36], [-2.68, 0.74, 38.36], [-2.31, 7.18, 38.11], [-3.24, 1.41, 37.04], [-3.24, 4.92, 37.04], [-5.32, 3.16, 36.53], [-3.4, 7.18, 35.33], [-5.47, 0.92, 34.81], [-5.48, 5.41, 34.82], [-6.41, 3.17, 33.7], [-6.05, 4.77, 33.5], [-6.02, 1.57, 33.48], [-2.76, 0.74, 33.07], [-2.84, 5.57, 33.07], [-5.04, 1.56, 32.17], [-5.12, 4.86, 32.16], [-3.74, 5.64, 31.7], [-3.68, 0.75, 31.7], [-4.1, 7.22, 31.47], [-3.1, 1.53, 30.46], [-3.18, 4.86, 30.45], [-5.62, 3.22, 30.07], [-12.6, 7.18, 48.36], [-0.91, 0.75, 48.09], [-0.91, 5.58, 48.09], [-1.77, 3.16, 47.1], [-1.44, 4.74, 46.86], [-1.44, 1.58, 46.86], [-11.99, 0.84, 46.37], [-11.99, 5.49, 46.37], [-0.54, 1.54, 45.48], [-0.54, 4.78, 45.48], [-12.92, 5.57, 45.02], [-12.92, 0.76, 45.02], [-13.25, 7.18, 44.82], [-12.35, 1.41, 43.71], [-12.35, 4.92, 43.7], [-1.11, 3.16, 43.19], [-12.19, 7.18, 41.99], [-0.95, 0.9, 41.48], [-0.95, 5.43, 41.48], [-0.02, 3.16, 40.41], [-0.39, 4.76, 40.16], [-0.39, 1.57, 40.16], [-12.78, 0.75, 39.7], [-12.78, 5.57, 39.7], [-1.34, 1.56, 38.82], [-1.33, 4.77, 38.82], [-11.84, 5.59, 38.36], [-11.84, 0.74, 38.36], [-11.46, 7.18, 38.11], [-12.4, 1.41, 37.04], [-12.4, 4.92, 37.04], [-0.74, 3.16, 36.53], [-12.56, 7.18, 35.33], [-0.8, 0.94, 34.8], [-0.93, 5.42, 34.87], [-1.82, 3.16, 33.73], [-1.49, 4.77, 33.54], [-1.41, 1.57, 33.49], [-11.88, 0.77, 32.84], [-11.99, 5.59, 33.2], [-0.49, 1.52, 32.14], [-0.53, 4.83, 32.22], [-12.86, 5.57, 31.81], [-12.92, 0.67, 31.58], [-13.27, 7.11, 31.44], [-12.55, 1.3, 30.17], [-12.19, 4.69, 30.7], [-1.18, 3.29, 30.1]], "largest_force_eV_per_A": 0.054}, "run_times": ["structure search with the learned potential PET-MAD and D3 (240 atoms): 753 s on 16 vCPUs (AMD EPYC).", "r²SCAN+rVV10 potentials and edges of a bulk crystal in our DFT code, 2 runs (8 to 32 atoms): 9 to 10 s each on 16 vCPUs (AMD EPYC, Intel Xeon).", "HSE06 band edges of a bulk crystal in our DFT code (8 atoms): 15 s on 16 vCPUs (Intel Xeon).", "HSE06 band edges of a bulk crystal in our DFT code (32 atoms): 20 s on 60 vCPUs (Intel Xeon).", "r²SCAN+rVV10 relaxation of a slab in our DFT code, 3 runs (96 to 240 atoms): 83 to 1,363 s each on 16 vCPUs (AMD EPYC, Intel Xeon).", "r²SCAN+rVV10 single point of a slab in our DFT code, 3 runs (96 to 240 atoms): 68 to 340 s each on 16 vCPUs (AMD EPYC)."]}